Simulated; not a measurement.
{"series": "The size of C on a site of O in crystals with a gap, at the charge 0", "what_changes": "the host", "about": "These values are gathered from the members' own records, and the series may have further members that aren't given here. A pair of members is compared in the methods that have both. The methods disagree on it if two put it in opposite orders, each by more than any stated margin, and it's otherwise too close to tell if one is within that margin. Signs are counted likewise. A percentage is null where the mean size is within the margin. Agreement between methods doesn't show that they're right.", "quantities": [{"quantity": "the relaxation volume, in Å³", "methods_and_checks": ["Plane-wave PAW DFT, from supercells' stresses, with each method on its own lattice. Against measurements, and as a share of their mean size, HSE06 missed the volumes of 12 dopants in Si, Ge, GaAs and diamond by 20% on average, the pressure shifts of 16 levels in Si, Ge, GaAs and InP by 19%, and the traceless dipoles of 6 defects in Si and diamond by 26%, with every clear sign right. Most of those levels' shifts are largely the band's own. No other host was checked, and so no oxide or nitride."], "members": [{"member": "hexagonal La2O3", "HSE06": 7.7, "DD-r²SCAN": 8.1, "r²SCAN": 7.7}, {"member": "rock-salt MgO", "HSE06": 6.8, "DD-r²SCAN": 6.8, "r²SCAN": 6.8}, {"member": "wurtzite ZnO", "HSE06": 3.2, "DD-r²SCAN": 3.3, "r²SCAN": 2.3}, {"member": "α-Al2O3", "HSE06": 5.4, "DD-r²SCAN": 5.4, "r²SCAN": 5.4}, {"member": "α-quartz", "note": "This volume may depend on the supercell."}, {"member": "β-Ga2O3", "HSE06": 5.8, "DD-r²SCAN": 5.7, "r²SCAN": 5.8}]}]}